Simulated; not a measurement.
{"material": "amorphous Ge₁₈Si₇Se₇₅", "family": "chalcogenide glasses", "design": {"Ge": 18, "As": 0, "Sb": 0, "Si": 7, "Ga": 0, "chalcogens": {"Se": 100}}, "nominal_atomic_percent": {"Ge": 18, "Si": 7, "Se": 75.0}, "method": "One small cell of this glass, which a learned potential quenched from the melt. r²SCAN-D3 in the DFT code relaxed the atoms without spin, in a cell whose volume the potential had set, and HSE06 was run on the result. A gap lies between a cell's highest filled and lowest empty levels at Γ. The gap without tail states leaves about four orbitals per hundred atoms out of each band. The formation energy is from the elements' crystals, with no correction. The quench is many orders of magnitude faster than any real melt's, and the glass has no hydrogen or pores, so a deposited film may be denser or lighter. This composition may crystallise or unmix when it is really melted. In tests r²SCAN-D3 lowered the potential's resting cells by 20 to 75 meV/atom, so the potential's structures are approximate.", "check_against_measurements": "None of these values has been checked against measurements.", "atoms_in_the_cell": {"Ge": 14, "Se": 60, "Si": 6}, "shows_crystalline_order": false, "formation_energy_ev_per_atom": -0.187, "r2scan_gap_ev": 1.5, "r2scan_gap_without_tail_states_ev": 1.992, "hse06_gap_ev": 2.123, "hse06_gap_without_tail_states_ev": 2.63, "relaxation": {"converged": true, "steps": 14, "energy_change_ev": -1.748, "largest_force_left_ev_per_angstrom": 0.058}, "structure_from_the_learned_potential": {"cubic_cell_side_angstrom": 13.837, "positions_angstrom": {"Ge": [[7.587, 11.464, 8.92], [11.637, 1.417, 0.879], [9.655, 8.561, 10.207], [1.234, 11.725, 11.478], [5.518, 11.54, 6.048], [11.062, 8.023, 13.635], [10.344, 6.477, 2.48], [8.57, 6.351, 5.489], [3.292, 10.92, 12.748], [3.073, 4.972, 0.268], [13.343, 11.079, 5.398], [4.89, 12.85, 1.68], [12.202, 13.627, 4.067], [0.599, 8.478, 7.513]], "Se": [[10.422, 3.673, 10.621], [0.113, 13.369, 5.675], [5.882, 2.492, 8.386], [10.915, 8.746, 2.074], [0.717, 13.549, 12.962], [1.151, 9.765, 4.294], [3.12, 2.65, 13.507], [8.867, 4.226, 6.519], [7.505, 12.038, 11.225], [12.772, 11.017, 10.896], [13.389, 8.074, 13.013], [7.866, 13.482, 7.648], [5.93, 7.311, 0.51], [6.626, 7.34, 6.43], [10.531, 0.46, 12.837], [10.646, 1.519, 4.526], [13.29, 0.164, 2.011], [11.071, 4.505, 7.279], [5.992, 1.11, 1.931], [3.697, 5.303, 7.338], [5.129, 4.623, 9.059], [6.275, 11.102, 2.532], [4.921, 10.133, 4.202], [9.96, 2.22, 2.375], [2.035, 13.13, 9.704], [4.856, 5.57, 1.735], [5.688, 1.349, 4.242], [1.632, 5.392, 3.593], [8.115, 6.084, 3.191], [0.13, 6.298, 6.664], [2.797, 13.017, 2.768], [12.019, 5.294, 3.711], [8.023, 6.905, 9.604], [2.861, 9.416, 0.726], [7.729, 5.954, 11.732], [11.707, 7.398, 9.83], [12.82, 3.088, 13.523], [8.265, 3.655, 11.583], [7.644, 0.546, 10.961], [2.449, 9.26, 6.204], [0.995, 5.475, 1.34], [1.366, 8.402, 9.789], [3.704, 13.049, 6.499], [10.382, 7.851, 5.877], [12.947, 1.475, 10.02], [11.366, 11.406, 4.115], [4.619, 12.862, 13.169], [4.717, 9.477, 11.489], [9.596, 10.275, 8.546], [5.646, 10.341, 8.118], [3.12, 6.302, 12.159], [10.428, 5.77, 0.216], [12.71, 10.07, 7.43], [5.129, 5.787, 5.506], [7.693, 12.389, 5.575], [9.51, 9.39, 12.428], [5.464, 1.139, 10.274], [3.262, 3.714, 3.622], [2.09, 2.038, 4.89], [2.276, 2.822, 11.299]], "Si": [[13.207, 8.792, 10.851], [4.117, 8.09, 13.181], [11.671, 2.143, 11.814], [3.627, 0.369, 4.535], [1.069, 0.86, 11.051], [11.839, 6.115, 5.831]]}}, "structure_relaxed_by_dft": {"cubic_cell_side_angstrom": 13.837, "positions_angstrom": {"Ge": [[7.491, 11.426, 8.865], [11.491, 1.391, 0.897], [9.655, 8.495, 10.225], [1.165, 11.68, 11.451], [5.533, 11.643, 5.914], [11.208, 7.664, 13.664], [10.473, 6.458, 2.57], [8.804, 6.57, 5.666], [3.217, 10.785, 12.593], [3.161, 4.572, 0.072], [13.217, 11.268, 5.593], [4.674, 12.992, 1.546], [12.079, 13.714, 4.132], [0.617, 8.621, 7.605]], "Se": [[10.146, 3.462, 10.45], [13.793, 13.58, 5.773], [5.622, 2.314, 8.053], [11.244, 8.635, 2.001], [0.608, 13.523, 12.874], [0.924, 9.849, 4.469], [3.258, 2.409, 12.935], [9.175, 4.364, 6.538], [7.069, 12.027, 11.111], [12.849, 10.654, 11.476], [13.417, 7.231, 12.866], [7.969, 13.38, 7.602], [5.282, 7.229, 1.192], [7.12, 7.963, 6.579], [10.255, 0.494, 12.906], [10.719, 1.765, 4.524], [13.108, 0.118, 2.026], [11.379, 4.587, 7.326], [5.715, 1.316, 1.561], [4.346, 5.863, 7.825], [5.962, 4.54, 8.828], [6.145, 11.27, 2.382], [4.895, 10.256, 4.064], [9.713, 1.887, 2.413], [1.761, 13.023, 9.566], [5.326, 4.868, 1.014], [5.8, 1.308, 3.909], [2.228, 5.641, 3.451], [8.269, 6.264, 3.377], [0.367, 6.477, 6.544], [2.717, 13.216, 2.839], [12.123, 5.169, 3.697], [7.733, 7.141, 9.907], [2.61, 9.438, 0.602], [7.947, 6.063, 12.012], [11.681, 7.416, 9.625], [12.743, 2.927, 13.396], [8.07, 3.791, 11.537], [7.214, 0.516, 10.85], [2.362, 9.598, 6.293], [1.268, 4.722, 1.519], [1.404, 8.21, 9.825], [4.017, 13.404, 6.464], [10.749, 7.922, 5.854], [12.617, 1.285, 9.92], [11.213, 11.498, 4.367], [4.372, 12.817, 13.058], [4.752, 9.256, 11.604], [9.481, 10.178, 8.566], [5.431, 10.518, 8.023], [3.046, 6.184, 12.167], [10.265, 5.558, 0.4], [12.802, 10.292, 7.699], [5.335, 6.61, 5.817], [7.796, 12.25, 5.551], [9.788, 9.208, 12.498], [5.091, 1.199, 10.007], [3.704, 4.031, 4.148], [2.319, 2.354, 5.181], [1.885, 2.796, 11.025]], "Si": [[13.242, 8.455, 10.953], [3.943, 7.932, 13.304], [11.432, 2.067, 11.732], [3.67, 0.638, 4.493], [0.786, 0.779, 10.911], [12.094, 6.099, 5.78]]}}, "run_times": ["a learned potential's quench at 0.5 K/ps in LAMMPS, 4 melts to a run, 4 runs (400 atoms): 3,760 to 5,550 s each on 4 vCPUs (AMD EPYC, Intel Xeon).", "a learned potential's quench of 6 small cells in LAMMPS (80 atoms): 208 s on 4 vCPUs (AMD EPYC).", "r²SCAN-D3 relaxation, 6 runs (80 atoms): 110 to 383 s each on 16 vCPUs (AMD EPYC, Intel Xeon).", "r²SCAN-D3 single point, 6 runs (80 atoms): 10 to 39 s each on 16 vCPUs (AMD EPYC, Intel Xeon).", "HSE06 single point, 6 runs (80 atoms): 34 to 50 s each on 16 vCPUs (AMD EPYC, Intel Xeon)."]}